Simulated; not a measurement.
{"formula": "Sc6Fe5Al7", "space_group": "P6_3/mcm", "property": "Bader charges", "method": {"name": "r²SCAN, with Bader's analysis of the density", "program": "our DFT code", "known_error": "In our tests on over 100 crystals, our DFT code's and VASP's mean charges of an element differed by 0.01 e in the median, and by about 0.3 e at most, in perchlorates, where our DFT code's match a calculation with all the electrons."}, "notes": ["Sites are numbered by element in the order of the structure's list, and are given only where an element's atoms differ by 0.05 e or more.", "A Bader charge is not an oxidation state: in a salt it's usually smaller, and in an alloy it also counts how the atoms share the space.", "Our own script averages the atoms' charges, and gives any maximum of the density on a bond between two like atoms of a non-metal or metalloid to those atoms.", "Electrons between the atoms, as in an electride, count as an atom's unless the density has a maximum there.", "The remaining notes are on the crystal's structure and ground state.", "r²SCAN can give a metal moments that are too large, or that the real one lacks, and can choose the wrong order."], "caution": "The crystal's structure or ground state is in some doubt; see the notes after the results.", "structure": {"cell": {"a": 9.017, "c": 8.444}, "sites": [["Sc", "12k", 0.3315, 0, 0.0583], ["Fe", "4d", "1/3", "2/3", 0], ["Fe", "6g", 0.8454, 0, 0.25], ["Al", "2b", 0, 0, 0], ["Al", "12j", 0.1684, 0.6786, 0.25]], "relaxed_in": "r²SCAN", "starting_structure": "a guess, made by putting other elements into another crystal's structure, and relaxing or resizing it with learned potentials"}, "values": {"mean_charges_e": {"Sc": 1.44, "Fe": -1.69, "Al": -0.03}, "charges_of_unlike_sites_e": {"Fe1": -1.99, "Fe2": -1.5, "Al1": 0.76, "Al2": -0.16}, "mean_basin_volumes_Å3": {"Sc": 12.0, "Fe": 22.1, "Al": 16.4}}, "ground_state": {"method": "r²SCAN", "program": "our DFT code", "energy_above_hull_meV_per_atom": 0, "magnetic_order": "antiferromagnetic"}, "notes_on_the_results": {"notes": ["The remaining notes are on the crystal's structure and ground state.", "In its magnetic order, a distortion shifts atoms by up to 0.02 Å, which is averaged out in the structure that is given."]}, "run_times": {"this_property": ["Our DFT code, r²SCAN single point with Bader charges (36 atoms, 6×6×6 k-mesh, spin-polarised): 5.4 min on 16 vCPUs (Intel Xeon)."]}}